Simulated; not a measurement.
{"series": "Ge in silicides, between the sites", "what_changes": "the host", "about": "These values are gathered from the members' own records, and the series may have further members that aren't given here. A pair of members is compared in the methods that have both. The methods disagree on it if two put it in opposite orders, each by more than any stated margin, and it's otherwise too close to tell if one is within that margin. Signs are counted likewise. A percentage is null where the mean size is within the margin. Agreement between methods doesn't show that they're right.", "quantities": [{"quantity": "the solution energy from the guest's element, in eV", "methods_and_checks": [{"for": ["C49 TiSi₂", "TiSi", "TiSi₂", "Ti₅Si₃", "CoSi₂", "NiSi", "NiSi₂", "Ni₂Si", "Ni₃Si", "ZrSi₂", "NbSi₂", "MoSi₂", "Mo₃Si", "CsCl-type RuSi", "RhSi", "Pd₂Si", "TaSi₂", "WSi₂", "IrSi"], "about": "Calculated in the DFT code at 0 K, at r²SCAN's structures, which began from a learned potential's search. The other methods are single points. These solution energies haven't been checked against measurements."}, {"for": ["VSi₂", "CoSi"], "about": "The other methods are single points. These solution energies haven't been checked against measurements."}], "members": [{"member": "C49 TiSi₂", "note": "In its lowest form the guest has taken a host atom's site, and pushed that atom out.", "r²SCAN": 4.79, "PBEsol": 4.65, "RPBE": 4.51, "optB86b-vdW": 4.59}, {"member": "TiSi", "note": "In its lowest form the guest has taken a host atom's site, and pushed that atom out.", "r²SCAN": 4.36, "PBEsol": 4.02, "RPBE": 4.09, "optB86b-vdW": 4.1}, {"member": "TiSi₂", "note": "In its lowest form the guest has taken a host atom's site, and pushed that atom out.", "r²SCAN": 2.65, "PBEsol": 2.65, "RPBE": 2.65, "optB86b-vdW": 2.56}, {"member": "Ti₅Si₃", "note": "In its lowest form the guest has taken a host atom's site, and pushed that atom out.", "r²SCAN": -0.1, "PBEsol": -0.36, "RPBE": -0.08, "optB86b-vdW": -0.31}, {"member": "VSi₂"}, {"member": "CoSi"}, {"member": "CoSi₂", "note": "In its lowest form the guest has taken a host atom's site, and pushed that atom out. Its own record lists a doubt.", "r²SCAN": 2.05, "PBEsol": 1.8, "RPBE": 1.97, "optB86b-vdW": 2.03}, {"member": "NiSi", "note": "In its lowest form the guest has taken a host atom's site, and pushed that atom out.", "r²SCAN": 3.53, "PBEsol": 3.32, "RPBE": 3.23, "optB86b-vdW": 3.3}, {"member": "NiSi₂", "note": "In its lowest form the guest has taken a host atom's site, and pushed that atom out.", "r²SCAN": 4.88, "PBEsol": 4.31, "RPBE": 3.92, "optB86b-vdW": 4.02}, {"member": "Ni₂Si", "note": "In its lowest form the guest has taken a host atom's site, and pushed that atom out.", "r²SCAN": 4.29, "PBEsol": 4.07, "RPBE": 3.88, "optB86b-vdW": 4.02}, {"member": "Ni₃Si", "note": "In its lowest form the guest has taken a host atom's site, and pushed that atom out.", "r²SCAN": 3.92, "PBEsol": 3.68, "RPBE": 3.31, "optB86b-vdW": 3.44}, {"member": "ZrSi₂", "note": "In its lowest form the guest has taken a host atom's site, and pushed that atom out.", "r²SCAN": 3.28, "PBEsol": 3.13, "RPBE": 3.19, "optB86b-vdW": 3.24}, {"member": "NbSi₂", "note": "In its lowest form the guest has taken a host atom's site, and pushed that atom out.", "r²SCAN": 3.65, "PBEsol": 3.61, "RPBE": 3.64, "optB86b-vdW": 3.54}, {"member": "MoSi₂", "note": "In its lowest form the guest has taken a host atom's site, and pushed that atom out. A structure with a host atom further away lies about 0.1 eV lower, and isn't counted. Its own record lists a doubt.", "r²SCAN": 6.11, "PBEsol": 5.86, "RPBE": 5.79, "optB86b-vdW": 5.69}, {"member": "Mo₃Si", "r²SCAN": 6.56, "PBEsol": 6.28, "RPBE": 6.07, "optB86b-vdW": 6.16}, {"member": "CsCl-type RuSi", "note": "In its lowest form the guest has taken a host atom's site, and pushed that atom out.", "r²SCAN": 7.69, "PBEsol": 7.33, "RPBE": 6.9, "optB86b-vdW": 6.96}, {"member": "RhSi", "note": "In its lowest form the guest has taken a host atom's site, and pushed that atom out.", "r²SCAN": 2.83, "PBEsol": 2.94, "RPBE": 2.74, "optB86b-vdW": 2.78}, {"member": "Pd₂Si", "r²SCAN": 0.37, "PBEsol": 0.29, "RPBE": 0.23, "optB86b-vdW": 0.34}, {"member": "TaSi₂", "note": "In its lowest form the guest has taken a host atom's site, and pushed that atom out.", "r²SCAN": 4.73, "PBEsol": 4.57, "RPBE": 4.6, "optB86b-vdW": 4.5}, {"member": "WSi₂", "note": "In its lowest form the guest has taken a host atom's site, and pushed that atom out. Its own record lists a doubt.", "r²SCAN": 7.02, "PBEsol": 6.78, "RPBE": 6.67, "optB86b-vdW": 6.58}, {"member": "IrSi", "note": "In its lowest form the guest has taken a host atom's site, and pushed that atom out. Its own record lists a doubt.", "r²SCAN": 2.43, "PBEsol": 2.48, "RPBE": 2.33, "optB86b-vdW": 2.34}]}, {"quantity": "the migration barrier as an interstitial, along the easiest direction, in eV", "methods_and_checks": [{"for": ["C49 TiSi₂", "TiSi", "TiSi₂", "Ti₅Si₃", "CoSi₂", "NiSi", "NiSi₂", "Ni₂Si", "Ni₃Si", "ZrSi₂", "NbSi₂", "MoSi₂", "Mo₃Si", "CsCl-type RuSi", "RhSi", "Pd₂Si", "TaSi₂", "WSi₂", "IrSi"], "about": "Calculated in the DFT code at 0 K, at r²SCAN's structures, which began from a learned potential's search. The other methods are single points. Interstitials' barriers in compounds haven't been checked against measurements."}, {"for": ["VSi₂", "CoSi"], "about": "The other methods are single points. Interstitials' barriers in compounds haven't been checked against measurements."}], "members": [{"member": "C49 TiSi₂", "note": "In its lowest form the guest has taken a host atom's site, and pushed that atom out.", "r²SCAN": 1.37, "PBEsol": 1.37, "RPBE": 1.29, "optB86b-vdW": 1.35}, {"member": "TiSi", "note": "In its lowest form the guest has taken a host atom's site, and pushed that atom out.", "r²SCAN": 1.88, "PBEsol": 1.94, "RPBE": 1.79, "optB86b-vdW": 1.82}, {"member": "TiSi₂", "note": "In its lowest form the guest has taken a host atom's site, and pushed that atom out.", "r²SCAN": 0.65, "PBEsol": 0.65, "RPBE": 0.68, "optB86b-vdW": 0.65}, {"member": "Ti₅Si₃", "note": "In its lowest form the guest has taken a host atom's site, and pushed that atom out.", "r²SCAN": 2.5, "PBEsol": 2.47, "RPBE": 2.41, "optB86b-vdW": 2.42}, {"member": "VSi₂"}, {"member": "CoSi"}, {"member": "CoSi₂", "note": "In its lowest form the guest has taken a host atom's site, and pushed that atom out. Its own record lists a doubt.", "r²SCAN": 3.06, "PBEsol": 2.84, "RPBE": 2.65, "optB86b-vdW": 2.72}, {"member": "NiSi", "note": "In its lowest form the guest has taken a host atom's site, and pushed that atom out.", "r²SCAN": 1.55, "PBEsol": 1.47, "RPBE": 1.49, "optB86b-vdW": 1.55}, {"member": "NiSi₂", "note": "In its lowest form the guest has taken a host atom's site, and pushed that atom out.", "r²SCAN": 1.07, "PBEsol": 0.74, "RPBE": 0.97, "optB86b-vdW": 0.97}, {"member": "Ni₂Si", "note": "In its lowest form the guest has taken a host atom's site, and pushed that atom out.", "r²SCAN": 1.14, "PBEsol": 1.21, "RPBE": 0.94, "optB86b-vdW": 1.0}, {"member": "Ni₃Si", "note": "In its lowest form the guest has taken a host atom's site, and pushed that atom out.", "r²SCAN": 0.81, "PBEsol": 0.79, "RPBE": 0.7, "optB86b-vdW": 0.73}, {"member": "ZrSi₂", "note": "In its lowest form the guest has taken a host atom's site, and pushed that atom out.", "r²SCAN": 1.44, "PBEsol": 1.3, "RPBE": 1.29, "optB86b-vdW": 1.34}, {"member": "NbSi₂", "note": "In its lowest form the guest has taken a host atom's site, and pushed that atom out.", "r²SCAN": 0.9, "PBEsol": 0.79, "RPBE": 0.81, "optB86b-vdW": 0.83}, {"member": "MoSi₂", "note": "In its lowest form the guest has taken a host atom's site, and pushed that atom out. A structure with a host atom further away lies about 0.1 eV lower, and isn't counted. Its own record lists a doubt.", "r²SCAN": 0.79, "PBEsol": 0.8, "RPBE": 0.8, "optB86b-vdW": 0.78}, {"member": "Mo₃Si", "note": "Its own record lists a doubt.", "r²SCAN": 1.15, "PBEsol": 1.18, "RPBE": 1.14, "optB86b-vdW": 1.12}, {"member": "CsCl-type RuSi", "note": "In its lowest form the guest has taken a host atom's site, and pushed that atom out.", "r²SCAN": 0.84, "PBEsol": 0.78, "RPBE": 0.83, "optB86b-vdW": 0.76}, {"member": "RhSi", "note": "In its lowest form the guest has taken a host atom's site, and pushed that atom out.", "r²SCAN": 1.05, "PBEsol": 0.98, "RPBE": 0.98, "optB86b-vdW": 0.96}, {"member": "Pd₂Si", "r²SCAN": 3.17, "PBEsol": 3.26, "RPBE": 2.89, "optB86b-vdW": 3.08}, {"member": "TaSi₂", "note": "In its lowest form the guest has taken a host atom's site, and pushed that atom out.", "r²SCAN": 0.9, "PBEsol": 0.79, "RPBE": 0.81, "optB86b-vdW": 0.83}, {"member": "WSi₂", "note": "In its lowest form the guest has taken a host atom's site, and pushed that atom out. Its own record lists a doubt.", "r²SCAN": 2.53, "PBEsol": 2.25, "RPBE": 2.08, "optB86b-vdW": 2.1}, {"member": "IrSi", "note": "In its lowest form the guest has taken a host atom's site, and pushed that atom out. Its own record lists a doubt.", "r²SCAN": 1.06, "PBEsol": 1.01, "RPBE": 0.98, "optB86b-vdW": 0.96}]}]}